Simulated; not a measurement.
{"title": "Diffusion of Au through Mo₃Si, as an interstitial", "series": ["Au in silicides, between the sites", "Guests in Mo₃Si, between the sites"], "method": "Plane-wave PAW DFT in our DFT code, in a neutral periodic cell of the ideal crystal, of fixed size, at 0 K, with no zero-point energy or spin–orbit coupling. The learned potential PET-MAD-S 1.6 proposed starting structures, and gives none of the values. r²SCAN relaxed them with quicker settings: a 2×2×2 k-mesh, a smearing of 0.2 eV, coarser grids, larger cores for a host's late metals, and plane waves that fade out around 390 eV. r²SCAN's energies are single points at those structures, on a 5×5×5 mesh (interpolated from a coarser one) with that cutoff at 450 eV and a search for lower electronic and magnetic states, and are extrapolated from a smearing of 0.1 eV to none. PBEsol, RPBE and optB86b-vdW gave single points on the coarse mesh, with spin only where r²SCAN has moments and with those structures stretched to each one's own lattice, and take r²SCAN's correction for the mesh.", "search": "The potential found 8 forms and tried 62 paths between them. r²SCAN then made 41 relaxations, screened the saddles that could matter by single points, and made 34 climbing-image elastic bands, from bent starts. No saddle's vibrations were calculated. The search lets the guest push out a host atom that stays near, but adds no other defect to the ideal crystal. This is diffusion through the perfect lattice, while in a real film grain boundaries are often much faster.", "definitions": "The migration barrier is the highest saddle of the lowest path found on which the guest can travel without end, over the defect's lowest form. The highest saddle over the guest's own element is the solution energy plus the barrier. The guest comes from face-centred cubic Au. A relaxation volume is by how much the defect would swell a free crystal, and directions are on the conventional cell's three axes.", "known_errors": "Interstitials' barriers in compounds haven't been checked against measurements. In tests, a final mesh 1.6 times as dense moved 9 barriers by 0.01 eV on average (0.4% of their size, and 0.03 eV at most), and 21 vacancies' formation energies by 0.03 eV on average (1.4% of their size, and 0.13 eV at most). Cells of twice the size moved 14 barriers by 0.09 eV on average (3.0% of their size, and 0.39 eV at most), and 12 vacancies' formation energies by 0.07 eV on average (2.3% of their size, and 0.29 eV at most). VASP in our DFT code's place moved 7 barriers by 0.01 eV on average (0.3% of their size, and 0.02 eV at most), and 4 vacancies' formation energies by 0.01 eV on average (0.3% of their size, and 0.02 eV at most). The search can miss a lower path or form. Of 53 routes that a test searched again, twice as hard and with other potentials, 4 ended with a saddle or a resting form over 0.1 eV lower, and 2 with one that much higher, by up to 23% of the barrier. ", "host": {"name": "Mo₃Si", "structure": "Cr₃Si type (A15)", "space_group": "Pm-3n (223)", "r²SCAN lattice constants, Å": [4.884, 4.884, 4.884], "r²SCAN bulk modulus, GPa": 264, "supercell": "128 sites, at least 13.81 Å from their images", "formation energy, eV per atom": {"r²SCAN": -0.33, "PBEsol": -0.37, "RPBE": -0.31, "optB86b-vdW": -0.31}, "r²SCAN mean Bader charges, e": {"Mo": 0.21, "Si": -0.62}, "r²SCAN chemical potentials, in eV from the pure elements'": {"Mo-rich": {"Mo": 0.0, "Si": -1.32}, "Si-rich": {"Mo": -0.44, "Si": 0.0}}}, "values": {"migration barrier, eV": {"r²SCAN": 1.41, "PBEsol": 1.46, "RPBE": 1.4, "optB86b-vdW": 1.44}, "solution energy, eV": {"r²SCAN": 7.49, "PBEsol": 7.25, "RPBE": 6.9, "optB86b-vdW": 6.99}, "highest saddle over the guest's own element, eV": {"r²SCAN": 8.9, "PBEsol": 8.7, "RPBE": 8.29, "optB86b-vdW": 8.43}, "directions": "That barrier is for travel in all three dimensions.", "agreement": "r²SCAN, PBEsol, RPBE and optB86b-vdW put the migration barrier from 1.40 to 1.46 eV, a spread of 4% of r²SCAN's value."}, "rates": {"about": "Each is log₁₀ of a rate in s⁻¹, as ν exp(−E/kT) with that functional's energy. ν is 2.4 THz, the frequency in a sine-shaped well of the limiting hop's r²SCAN height, length and mass. That leaves out the entropy and the number of equivalent hops, which can add two or more decades, and an error of 0.1 eV is 0.75 decades at 400 °C.", "one interstitial's passages over the highest saddle": {"100 °C": {"r²SCAN": -6.7, "PBEsol": -7.3, "RPBE": -6.5, "optB86b-vdW": -7.1}, "400 °C": {"r²SCAN": 1.8, "PBEsol": 1.5, "RPBE": 1.9, "optB86b-vdW": 1.6}, "800 °C": {"r²SCAN": 5.7, "PBEsol": 5.5, "RPBE": 5.8, "optB86b-vdW": 5.6}}}, "the lowest form, in r²SCAN": {"form": "The guest is on a site of Si, 0.05 Å from its centre. Empty or shared site: Mo (2.8 Å from the guest). An atom of Si (2.4 Å from the guest) lies off the sites, 2.29 Å from an atom of Mo. An atom of Mo (3.8 Å from the guest) lies off the sites, 2.29 Å from an atom of Si.", "guest's nearest atoms' distances, Å": {"Si": [2.38], "Mo": [2.74, 2.74, 2.76, 2.76, 2.77, 2.8, 2.82, 2.82, 2.87, 2.88, 2.91]}, "guest's Bader charge, e": -1.32, "guest's Bader volume, Å³": 18.5, "guest's moment, μB": 0.0, "relaxation volume, Å³": 26.1, "atoms around the guest (x y z from it, Å)": "Si -1.25 -1.90 -0.72; Mo 2.44 -0.04 1.24; Mo 1.20 2.47 -0.01; Mo 2.45 -0.04 -1.26; Mo -0.04 1.20 2.49; Mo -1.28 2.46 -0.02; Mo -2.51 -0.06 1.23; Mo -0.02 1.24 -2.53; Mo 1.14 -2.58 0.06; Mo 0.03 -1.26 2.58; Mo -2.57 0.07 -1.30; Mo 0.02 -1.22 -2.64"}, "the highest saddle, in r²SCAN": {"on a hop in which": "an atom of Si moves 2.22 Å and the guest moves 2.17 Å", "guest's nearest atoms' distances, Å": {"Si": [2.13], "Mo": [2.41, 2.41, 2.42]}, "guest's Bader charge, e": -1.43, "guest's Bader volume, Å³": 18.2, "guest's moment, μB": 0.0, "relaxation volume, Å³": 29.0, "atoms around the guest (x y z from it, Å)": "Si -1.24 -1.22 1.23; Mo 2.12 -1.02 -0.51; Mo 0.51 2.13 1.01; Mo -1.02 0.52 -2.13; Mo 1.73 -0.81 2.01; Mo -0.83 -2.01 -1.74; Mo -2.02 1.74 0.82; Si 1.67 1.68 -1.68; Mo 0.45 -3.26 0.79; Mo -0.80 0.46 3.26; Mo -3.28 -0.80 -0.46; Mo 2.89 1.68 0.79; Mo 1.66 -0.79 -2.90; Mo -0.81 2.90 -1.68"}, "path": {"about": "Energies here are r²SCAN's with the quicker settings, over form A, which is the lowest with the final ones. These hops can be repeated without end, and each round advances the guest by 2.44 Å along [0 0 1] on average.", "forms": {"A": {"energy, eV": 0.0, "form": "The guest is on a site of Si, 0.05 Å from its centre. Empty or shared site: Mo (2.8 Å from the guest). An atom of Si (2.4 Å from the guest) lies off the sites, 2.29 Å from an atom of Mo. An atom of Mo (3.8 Å from the guest) lies off the sites, 2.29 Å from an atom of Si."}, "B": {"energy, eV": 0.17, "form": "The guest is on a site of Si, 0.06 Å from its centre. An atom of Si (2.4 Å from the guest) lies off the sites, 2.22 Å from an atom of Si."}, "C": {"energy, eV": 1.23, "form": "The guest lies off the sites, 1.72 Å from the nearest."}}, "hops": [{"from": "A", "to": "B", "in which": "an atom of Mo moves 0.88 Å and an atom of Si moves 0.87 Å", "top, eV": 0.19}, {"from": "B", "to": "C", "in which": "an atom of Si moves 2.22 Å and the guest moves 2.17 Å", "top, eV": 1.43}, {"from": "C", "to": "B", "in which": "an atom of Si moves 2.22 Å and the guest moves 2.17 Å", "top, eV": 1.43}, {"from": "B", "to": "A", "in which": "an atom of Mo moves 0.88 Å and an atom of Si moves 0.87 Å", "top, eV": 0.19}, {"from": "A", "to": "A", "in which": "an atom of Mo moves 1.92 Å and an atom of Si moves 1.43 Å", "top, eV": 1.02}]}, "run_times": ["r²SCAN relaxation of the perfect supercell, in our DFT code (128 atoms): 153 s on 16 vCPUs (Intel Xeon).", "r²SCAN single points at the full cutoff, on the fine mesh with a search for lower electronic states, and on the coarse mesh, in our DFT code, 3 runs (128 to 129 atoms): 42 to 44 s each on one H100.", "single points in PBEsol, RPBE, optB86b-vdW, in our DFT code, 2 runs (128 to 129 atoms): 12 to 18 s each on one H100.", "relaxations of a reference crystal or molecule in each functional, in our DFT code, 8 runs (1 to 8 atoms): 5 to 21 s each on 8 vCPUs (AMD EPYC, Intel Xeon).", "a search for forms and paths with the learned potential PET-MAD-S 1.6, which only proposes structures (129 atoms): 4,339 s on 8 vCPUs (AMD EPYC).", "a stretch of the search for the lowest path, which is many r²SCAN relaxations and elastic bands, in our DFT code (129 atoms): 1,886 s on one H100."]}